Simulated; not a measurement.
{"material": "P6₃mc ZnO(11-20) on Pnma BeAl₂O₄(101)", "family": "junctions of semiconductors and insulators", "design": {"substrate": "BeAl2O4", "film": "ZnO", "fit": 1}, "method": "One abrupt interface between two stoichiometric slabs in vacuum, at 0 K, with the film strained to the substrate. Indices are on the axes of each space group's standard setting. Each crystal was relaxed beforehand in r²SCAN+rVV10 in VASP. The learned potential PET-MAD ranked its faces and endings, and with D3 chose the arrangement, and but for magnetic metals and some other magnets set the film's thinning and inner displacements and each slab's far face, which DFT holds as they are. r²SCAN+rVV10 in our DFT code (PAW, 480 eV, dipole correction) relaxed up to 6 Å on each side of the interface, and the same atoms of each slab alone, for up to three pairs of endings. The values are those of the pair with the highest work of separation less the cost of its two cuts, which is the potential's less what the bare slabs gain in DFT. Band edges are those of the unstrained bulk crystals in HSE06, plus any spin–orbit shift from r²SCAN in VASP, lined up by the atoms' potentials in each slab's middle, and followed to the interface along any field there.", "check_against_measurements": {"summary": "The valence offsets were compared with published measurements on 103 pairs, whatever face was measured, and the conduction offsets on 40, many of them derived from measured gaps. They were 0.91 and 0.93 eV off (root mean square). Half of the valence offsets were within 0.38 eV, but 19 missed by over 1 eV, and the worst by 3.9 eV. Sorted afterwards, those with a face that is said to be made neutral by a partly filled plane, or with a warning of a field, did no better than predicting no change, and those with a gap of over 6 eV were about 1.2 eV off. The work and the dipole are unchecked. About a fifth of the library was added after this comparison: most of its magnets, ordered alloys and semimetals, every crystal of over 24 atoms, and those with Pr, Nd or a noble gas.", "properties": {"valence offset": {"bar": "missed, with a mean error in a change of 0.92 eV, against a bar of 0.35 and 1.76 for predicting no change", "least_change_taken_as_resolved": "0.95 eV"}, "conduction offset": {"bar": "missed, with a mean error in a change of 0.70 eV, against a bar of 0.35 and 1.42 for predicting no change", "least_change_taken_as_resolved": "0.95 eV"}}}, "warnings": ["Only those faces of BeAl₂O₄ that have small cells were tried, so it may have one of lower energy.", "Nothing tests how far the two crystals would react in time, or whether this interface could be grown. Other faces, endings or oxygen contents can give very different values."], "caution": "Some of these results are doubtful; see the notes after them.", "substrate": {"formula": "BeAl2O4", "space_group": "Pnma", "lattice_lengths_A": [9.377, 5.46, 4.415], "face": "(101)", "cells_in_the_ending": 1, "outer_planes_before_relaxing": "Be, O₂ at 0.4 Å, BeAl₂O₂ at 0.9 Å, O₂ at 1.5 Å (the cut goes through a plane of Be₂O₂, and leaves it partly filled, with Be)", "on_the_relaxed_bare_face": "each element's outermost atom lies at a depth of 0.0 Å for Be, 0.3 Å for O and 1.1 Å for Al", "hse06_gap_eV": 8.41, "r2scan_rvv10_gap_without_spin_orbit_coupling_eV": 7.38, "spin_orbit_coupling_included": false, "bare_ionisation_energy_eV": 7.96, "bare_electron_affinity_eV": -0.44}, "film": {"formula": "ZnO", "space_group": "P6_3mc", "lattice_lengths_A": [3.232, 3.232, 5.202], "face": "(11-20)", "cells_in_the_ending": 1, "outer_planes_before_relaxing": "Zn₂O₂, Zn₂O₂ at 1.6 Å", "on_the_relaxed_bare_face": "each element's outermost atom lies at a depth of 0.0 Å for O and 0.2 Å for Zn", "note": "The lattice lengths are the unstrained crystal's, and the bare levels the strained film's.", "hse06_gap_eV": 2.52, "r2scan_rvv10_gap_without_spin_orbit_coupling_eV": 1.19, "spin_orbit_coupling_included": true, "bare_ionisation_energy_eV": 7.15, "bare_electron_affinity_eV": 4.62}, "fit": "2 cells of ZnO(11-20) on 1 of BeAl₂O₄(101), with [1-100] along [010], in 56.6 Å² and 252 atoms; the film is strained by −0.4% and −2.5% in the plane and +1.8% along its normal", "values": {"valence_offset_eV": 1.5, "conduction_offset_eV": -4.38, "work_of_separation_J_per_m2": 1.66, "shortest_distance_across_A": 1.52, "interface_dipole_eV": 0.69, "alignment": "straddling (type I), with the lower conduction edge in ZnO and the higher valence edge in ZnO"}, "standard_errors": {}, "definitions": {"valence_offset_eV": "The film's valence edge less the substrate's.", "conduction_offset_eV": "The film's conduction edge less the substrate's.", "work_of_separation_J_per_m2": "The energy to part the interface into two relaxed slabs, with the film still strained.", "shortest_distance_across_A": "The shortest distance between an atom of the substrate and one of the film.", "interface_dipole_eV": "How far joining raises the film's levels against the substrate's, from where a common vacuum level puts them."}, "search": ["the learned potential PET-MAD, with D3's dispersion, relaxed 32 placings, and has a work of separation of 1.66 J/m² for this one", "BeAl₂O₄ ends, before relaxing and in one cell of its face, in Be, O₂ at 0.4 Å, BeAl₂O₂ at 0.9 Å, O₂ at 1.5 Å (the cut goes through a plane of Be₂O₂, and leaves it partly filled, with Be)", "ZnO ends, before relaxing and in one cell of its face, in Zn₂O₂, Zn₂O₂ at 1.6 Å"], "other_endings": [], "bonding": "shortest distance across 1.52 Å (O–Be, the film's atom first); contacts within 1.17 times their covalent radii and 0.7 Å of both atoms' shortest: O–Be 3.5 per nm² at 1.52–1.61 Å, Zn–O 5.3 per nm² at 1.99–2.06 Å", "structure": {"cell_A": [[5.46, 0.0, 0.0], [0.0, 10.364, 0.0], [0.0, 0.0, 56.0]], "symbols": "Be O O Be O O Al Al O O O O Al Al Al Al O O O O Al Al O O Be O O Be Be O O Be O O Al Al O O O O Al Al Al Al O O O O Al Al O O Be O O Be Be O O Be O O Al Al O O O O Al Al Al Al O O O O Al Al O O Be O O Be Be O O Be O O Al Al O O O O Al Al Al Al O O O O Al Al O O Be O O Be Be O O Be O O Al Al O O O O Al Al Al Al O O O O Al Al O O Be O O Be Zn Zn O O Zn Zn O O Zn Zn O O Zn Zn O O Zn Zn O O Zn Zn O O Zn Zn O O Zn Zn O O Zn Zn O O Zn Zn O O Zn Zn O O Zn Zn O O Zn Zn O O Zn Zn O O Zn Zn O O Zn Zn O O Zn Zn O O Zn Zn O O Zn Zn O O Zn Zn O O Zn Zn O O Zn Zn O O Zn Zn O O Zn Zn O O Zn Zn O O Zn Zn O O Zn Zn O O Zn Zn O O", "substrate_atoms": 140, "positions_from_the_learned_potential_A": [[4.09, 2.98, 6.66], [5.31, 3.82, 6.99], [2.88, 3.82, 6.99], [1.36, 6.55, 7.4], [1.36, 8.08, 7.35], [4.09, 8.64, 7.41], [4.1, 10.34, 7.94], [4.09, 5.04, 7.74], [4.1, 1.71, 7.66], [1.36, 1.67, 8.2], [0.03, 6.17, 8.17], [2.7, 6.17, 8.16], [0.07, 2.84, 8.58], [5.45, 8.07, 8.55], [2.74, 8.07, 8.55], [2.66, 2.84, 8.58], [5.39, 9.92, 9.12], [2.8, 9.92, 9.12], [4.09, 3.92, 9.21], [1.37, 3.94, 9.43], [1.36, 0.6, 9.74], [1.36, 5.74, 9.82], [1.36, 7.64, 9.84], [4.1, 7.92, 9.93], [4.1, 9.53, 10.12], [0.07, 1.96, 10.34], [2.66, 1.96, 10.34], [4.1, 4.65, 10.58], [1.37, 2.9, 10.75], [5.37, 5.62, 10.97], [2.82, 5.62, 10.97], [1.36, 8.31, 11.27], [1.36, 9.99, 11.36], [4.1, 10.26, 11.47], [4.1, 1.85, 11.54], [4.09, 7.04, 11.57], [4.1, 3.67, 11.9], [1.37, 3.56, 12.17], [0.08, 8.04, 12.29], [2.65, 8.04, 12.29], [0.0, 4.72, 12.66], [0.0, 9.91, 12.66], [2.73, 9.91, 12.66], [2.73, 4.72, 12.66], [5.38, 1.41, 13.03], [2.81, 1.41, 13.03], [4.1, 5.89, 13.15], [1.37, 5.78, 13.42], [1.37, 2.4, 13.73], [1.37, 7.6, 13.77], [1.37, 9.54, 13.87], [4.1, 9.82, 13.96], [4.1, 1.15, 14.02], [0.08, 3.82, 14.34], [2.65, 3.82, 14.34], [4.1, 6.58, 14.55], [1.37, 4.75, 14.76], [5.38, 7.51, 14.98], [2.81, 7.51, 14.98], [1.37, 10.18, 15.29], [1.37, 1.5, 15.35], [4.1, 1.79, 15.44], [4.1, 3.72, 15.54], [4.1, 8.93, 15.58], [4.1, 5.55, 15.89], [1.37, 5.44, 16.16], [0.08, 9.92, 16.28], [2.65, 9.92, 16.28], [0.0, 6.6, 16.65], [0.0, 1.42, 16.65], [2.73, 1.42, 16.65], [2.73, 6.6, 16.65], [5.38, 3.29, 17.03], [2.81, 3.29, 17.03], [4.1, 7.77, 17.14], [1.37, 7.66, 17.42], [1.37, 4.28, 17.72], [1.37, 9.48, 17.76], [1.37, 1.06, 17.87], [4.1, 1.34, 17.95], [4.1, 3.03, 18.02], [0.08, 5.7, 18.33], [2.65, 5.7, 18.33], [4.1, 8.46, 18.54], [1.37, 6.63, 18.76], [5.38, 9.39, 18.97], [2.81, 9.39, 18.97], [1.37, 1.7, 19.29], [1.37, 3.39, 19.35], [4.1, 3.67, 19.44], [4.1, 5.6, 19.54], [4.1, 0.44, 19.58], [4.1, 7.43, 19.88], [1.37, 7.32, 20.16], [0.08, 1.43, 20.28], [2.65, 1.43, 20.28], [0.0, 8.48, 20.65], [0.0, 3.3, 20.65], [2.73, 3.3, 20.65], [2.73, 8.48, 20.65], [5.38, 5.17, 21.02], [2.81, 5.17, 21.02], [4.1, 9.65, 21.14], [1.37, 9.54, 21.41], [1.37, 6.17, 21.73], [1.37, 1.0, 21.76], [1.37, 2.95, 21.84], [4.09, 3.22, 21.94], [4.09, 4.9, 22.04], [0.09, 7.58, 22.34], [2.64, 7.58, 22.35], [4.12, 10.31, 22.56], [1.36, 8.55, 22.72], [5.4, 0.89, 22.95], [2.81, 0.89, 22.94], [1.37, 3.69, 23.18], [1.36, 5.29, 23.37], [4.09, 5.56, 23.49], [4.1, 7.47, 23.55], [4.1, 2.25, 23.56], [4.11, 9.28, 23.87], [1.34, 9.29, 24.09], [0.06, 3.29, 24.17], [2.66, 3.29, 24.19], [5.42, 0.04, 24.73], [0.01, 5.17, 24.75], [2.73, 5.15, 24.77], [2.78, 0.03, 24.65], [5.4, 7.04, 25.15], [2.76, 6.99, 25.16], [4.1, 1.17, 25.1], [1.39, 1.12, 25.57], [1.37, 8.15, 25.5], [1.35, 2.86, 25.35], [1.35, 4.57, 25.85], [4.12, 5.09, 26.01], [4.11, 6.76, 26.21], [0.19, 9.41, 26.36], [2.65, 9.34, 26.16], [1.5, 10.25, 26.83], [1.02, 9.33, 49.1], [5.08, 1.55, 49.09], [1.31, 2.33, 49.34], [4.8, 10.1, 49.34], [3.93, 9.48, 47.72], [2.17, 1.7, 47.72], [4.02, 2.33, 47.67], [2.09, 10.1, 47.67], [1.23, 9.47, 46.02], [4.88, 1.69, 46.02], [1.28, 2.32, 46.05], [4.83, 10.09, 46.05], [3.98, 9.48, 44.4], [2.13, 1.7, 44.4], [3.99, 2.32, 44.4], [2.12, 10.1, 44.4], [1.25, 9.48, 42.75], [4.86, 1.7, 42.75], [1.26, 2.32, 42.75], [4.85, 10.1, 42.75], [3.98, 9.48, 41.11], [2.13, 1.7, 41.11], [3.99, 2.32, 41.11], [2.12, 10.1, 41.11], [1.25, 9.48, 39.46], [4.86, 1.7, 39.46], [1.26, 2.32, 39.46], [4.85, 10.1, 39.46], [3.98, 9.48, 37.82], [2.13, 1.7, 37.82], [3.99, 2.32, 37.82], [2.12, 10.1, 37.82], [1.25, 9.48, 36.17], [4.86, 1.7, 36.17], [1.26, 2.32, 36.17], [4.85, 10.1, 36.17], [3.98, 9.48, 34.53], [2.13, 1.7, 34.53], [3.99, 2.32, 34.52], [2.12, 10.1, 34.53], [1.2, 9.47, 32.92], [4.84, 1.7, 32.87], [1.23, 2.34, 32.94], [4.81, 10.09, 32.84], [3.96, 9.47, 31.17], [2.18, 1.66, 31.4], [4.02, 2.3, 31.19], [2.09, 10.07, 31.29], [1.2, 9.53, 29.64], [4.97, 1.61, 29.55], [1.26, 2.35, 29.83], [4.75, 9.99, 29.43], [4.02, 9.4, 27.64], [2.54, 1.95, 28.5], [4.24, 2.36, 27.92], [2.03, 0.14, 28.23], [1.02, 4.15, 49.1], [5.08, 6.74, 49.09], [1.31, 7.51, 49.34], [4.8, 4.92, 49.34], [3.93, 4.29, 47.72], [2.17, 6.88, 47.72], [4.02, 7.51, 47.67], [2.09, 4.92, 47.67], [1.23, 4.28, 46.02], [4.88, 6.87, 46.02], [1.28, 7.5, 46.05], [4.83, 4.91, 46.05], [3.98, 4.3, 44.4], [2.13, 6.89, 44.4], [3.99, 7.51, 44.4], [2.12, 4.91, 44.4], [1.25, 4.3, 42.75], [4.86, 6.89, 42.75], [1.26, 7.51, 42.75], [4.85, 4.91, 42.75], [3.98, 4.3, 41.11], [2.13, 6.89, 41.11], [3.99, 7.51, 41.11], [2.12, 4.91, 41.11], [1.25, 4.3, 39.46], [4.86, 6.89, 39.46], [1.26, 7.51, 39.46], [4.85, 4.91, 39.46], [3.98, 4.3, 37.82], [2.13, 6.89, 37.82], [3.99, 7.51, 37.82], [2.12, 4.91, 37.82], [1.25, 4.3, 36.17], [4.86, 6.89, 36.17], [1.26, 7.51, 36.17], [4.85, 4.91, 36.17], [3.98, 4.3, 34.53], [2.13, 6.89, 34.53], [3.99, 7.51, 34.52], [2.12, 4.91, 34.53], [1.21, 4.3, 32.92], [4.82, 6.88, 32.85], [1.23, 7.51, 32.9], [4.82, 4.91, 32.86], [3.97, 4.29, 31.17], [2.14, 6.92, 31.29], [4.01, 7.5, 31.15], [2.14, 4.97, 31.36], [1.2, 4.29, 29.78], [4.91, 6.91, 29.49], [1.29, 7.57, 29.58], [4.87, 4.96, 29.56], [4.11, 4.25, 27.81], [2.37, 6.56, 28.39], [4.01, 7.34, 27.71], [2.31, 4.74, 28.32]], "relaxed_positions_A": [[4.09, 2.98, 6.66], [5.31, 3.82, 6.99], [2.88, 3.82, 6.99], [1.36, 6.55, 7.4], [1.36, 8.08, 7.35], [4.09, 8.64, 7.41], [4.1, 10.34, 7.94], [4.09, 5.04, 7.74], [4.1, 1.71, 7.66], [1.36, 1.67, 8.2], [0.03, 6.17, 8.17], [2.7, 6.17, 8.16], [0.07, 2.84, 8.58], [5.45, 8.07, 8.55], [2.74, 8.07, 8.55], [2.66, 2.84, 8.58], [5.39, 9.92, 9.12], [2.8, 9.92, 9.12], [4.09, 3.92, 9.21], [1.37, 3.94, 9.43], [1.36, 0.6, 9.74], [1.36, 5.74, 9.82], [1.36, 7.64, 9.84], [4.1, 7.92, 9.93], [4.1, 9.53, 10.12], [0.07, 1.96, 10.34], [2.66, 1.96, 10.34], [4.1, 4.65, 10.58], [1.37, 2.9, 10.75], [5.37, 5.62, 10.97], [2.82, 5.62, 10.97], [1.36, 8.31, 11.27], [1.36, 9.99, 11.36], [4.1, 10.26, 11.47], [4.1, 1.85, 11.54], [4.09, 7.04, 11.57], [4.1, 3.67, 11.9], [1.37, 3.56, 12.17], [0.08, 8.04, 12.29], [2.65, 8.04, 12.29], [0.0, 4.72, 12.66], [0.0, 9.91, 12.66], [2.73, 9.91, 12.66], [2.73, 4.72, 12.66], [5.38, 1.41, 13.03], [2.81, 1.41, 13.03], [4.1, 5.89, 13.15], [1.37, 5.78, 13.42], [1.37, 2.4, 13.73], [1.37, 7.6, 13.77], [1.37, 9.54, 13.87], [4.1, 9.82, 13.96], [4.1, 1.15, 14.02], [0.08, 3.82, 14.34], [2.65, 3.82, 14.34], [4.1, 6.58, 14.55], [1.37, 4.75, 14.76], [5.38, 7.51, 14.98], [2.81, 7.51, 14.98], [1.37, 10.18, 15.29], [1.37, 1.5, 15.35], [4.1, 1.79, 15.44], [4.1, 3.72, 15.54], [4.1, 8.93, 15.58], [4.1, 5.55, 15.89], [1.37, 5.44, 16.16], [0.08, 9.92, 16.28], [2.65, 9.92, 16.28], [0.0, 6.6, 16.65], [0.0, 1.42, 16.65], [2.73, 1.42, 16.65], [2.73, 6.6, 16.65], [5.38, 3.29, 17.03], [2.81, 3.29, 17.03], [4.1, 7.77, 17.14], [1.37, 7.66, 17.42], [1.37, 4.28, 17.72], [1.37, 9.48, 17.76], [1.37, 1.06, 17.87], [4.1, 1.34, 17.95], [4.1, 3.03, 18.02], [0.08, 5.7, 18.33], [2.65, 5.7, 18.33], [4.1, 8.46, 18.54], [1.37, 6.63, 18.76], [5.38, 9.39, 18.97], [2.81, 9.39, 18.97], [1.37, 1.7, 19.29], [1.37, 3.39, 19.35], [4.1, 3.67, 19.44], [4.1, 5.6, 19.54], [4.1, 0.44, 19.58], [4.1, 7.43, 19.88], [1.37, 7.32, 20.16], [0.08, 1.43, 20.28], [2.65, 1.43, 20.28], [0.0, 8.48, 20.65], [0.0, 3.3, 20.65], [2.73, 3.3, 20.65], [2.73, 8.48, 20.65], [5.38, 5.17, 21.02], [2.81, 5.17, 21.02], [4.1, 9.65, 21.14], [1.37, 9.54, 21.41], [1.37, 6.17, 21.73], [1.37, 1.0, 21.75], [1.37, 2.95, 21.84], [4.09, 3.22, 21.95], [4.1, 4.9, 22.04], [0.09, 7.58, 22.35], [2.64, 7.58, 22.35], [4.12, 10.31, 22.56], [1.36, 8.55, 22.72], [5.4, 0.89, 22.96], [2.81, 0.88, 22.95], [1.37, 3.68, 23.19], [1.37, 5.29, 23.38], [4.1, 5.56, 23.49], [4.09, 7.47, 23.55], [4.1, 2.25, 23.56], [4.11, 9.27, 23.88], [1.34, 9.28, 24.09], [0.06, 3.29, 24.18], [2.66, 3.29, 24.19], [5.43, 0.04, 24.73], [0.01, 5.17, 24.75], [2.73, 5.15, 24.77], [2.78, 0.03, 24.66], [5.41, 7.04, 25.17], [2.77, 7.0, 25.16], [4.1, 1.17, 25.1], [1.39, 1.12, 25.56], [1.38, 8.14, 25.51], [1.35, 2.86, 25.36], [1.35, 4.57, 25.86], [4.12, 5.09, 26.01], [4.11, 6.76, 26.21], [0.19, 9.42, 26.37], [2.65, 9.35, 26.18], [1.5, 10.26, 26.83], [1.02, 9.32, 49.1], [5.08, 1.54, 49.1], [1.31, 2.32, 49.34], [4.79, 10.09, 49.34], [3.93, 9.47, 47.73], [2.17, 1.69, 47.73], [4.01, 2.32, 47.68], [2.08, 10.1, 47.68], [1.23, 9.46, 46.03], [4.87, 1.68, 46.02], [1.27, 2.31, 46.06], [4.83, 10.08, 46.06], [3.97, 9.47, 44.41], [2.12, 1.7, 44.4], [3.99, 2.32, 44.4], [2.11, 10.09, 44.41], [1.24, 9.47, 42.76], [4.85, 1.7, 42.76], [1.26, 2.32, 42.76], [4.84, 10.09, 42.76], [3.97, 9.47, 41.11], [2.12, 1.7, 41.11], [3.99, 2.32, 41.11], [2.11, 10.09, 41.12], [1.24, 9.47, 39.47], [4.85, 1.7, 39.47], [1.26, 2.32, 39.47], [4.84, 10.09, 39.47], [3.97, 9.47, 37.82], [2.12, 1.7, 37.82], [3.99, 2.32, 37.82], [2.11, 10.09, 37.82], [1.24, 9.47, 36.18], [4.85, 1.7, 36.18], [1.26, 2.32, 36.18], [4.84, 10.09, 36.18], [3.97, 9.47, 34.53], [2.12, 1.7, 34.53], [3.99, 2.32, 34.53], [2.11, 10.09, 34.53], [1.2, 9.46, 32.93], [4.84, 1.7, 32.87], [1.23, 2.33, 32.94], [4.8, 10.09, 32.85], [3.95, 9.47, 31.17], [2.18, 1.65, 31.4], [4.02, 2.29, 31.2], [2.08, 10.06, 31.3], [1.2, 9.53, 29.63], [4.97, 1.59, 29.54], [1.25, 2.36, 29.85], [4.74, 9.98, 29.43], [4.03, 9.41, 27.63], [2.53, 1.98, 28.5], [4.24, 2.36, 27.93], [2.01, 0.17, 28.24], [1.02, 4.14, 49.1], [5.08, 6.73, 49.1], [1.31, 7.5, 49.34], [4.79, 4.91, 49.34], [3.93, 4.28, 47.73], [2.17, 6.88, 47.73], [4.01, 7.5, 47.68], [2.08, 4.91, 47.68], [1.23, 4.28, 46.03], [4.87, 6.87, 46.02], [1.27, 7.49, 46.06], [4.83, 4.9, 46.06], [3.97, 4.29, 44.41], [2.12, 6.88, 44.4], [3.99, 7.5, 44.4], [2.11, 4.9, 44.41], [1.24, 4.29, 42.76], [4.85, 6.88, 42.76], [1.26, 7.5, 42.76], [4.84, 4.9, 42.76], [3.97, 4.29, 41.11], [2.12, 6.88, 41.11], [3.99, 7.5, 41.11], [2.11, 4.9, 41.12], [1.24, 4.29, 39.47], [4.85, 6.88, 39.47], [1.26, 7.5, 39.47], [4.84, 4.9, 39.47], [3.97, 4.29, 37.82], [2.12, 6.88, 37.82], [3.99, 7.5, 37.82], [2.11, 4.9, 37.82], [1.24, 4.29, 36.18], [4.85, 6.88, 36.18], [1.26, 7.5, 36.18], [4.84, 4.9, 36.18], [3.97, 4.29, 34.53], [2.12, 6.88, 34.53], [3.99, 7.5, 34.53], [2.11, 4.9, 34.53], [1.21, 4.29, 32.92], [4.82, 6.87, 32.85], [1.22, 7.5, 32.9], [4.81, 4.9, 32.86], [3.97, 4.28, 31.17], [2.14, 6.92, 31.29], [4.01, 7.5, 31.16], [2.15, 4.97, 31.37], [1.19, 4.29, 29.8], [4.9, 6.92, 29.48], [1.29, 7.56, 29.57], [4.87, 4.98, 29.57], [4.13, 4.27, 27.82], [2.35, 6.54, 28.36], [4.0, 7.33, 27.71], [2.3, 4.71, 28.33]], "largest_force_eV_per_A": 0.057}, "notes_on_the_results": {"warnings": ["BeAl₂O₄'s bare levels, and so the dipole, are those of its partly filled plane, and may be far from a real surface's. So may the line-up, where the crystals hardly bond."]}, "run_times": ["structure search with the learned potential PET-MAD and D3 (252 atoms): 1,072 s on 16 vCPUs (AMD EPYC).", "r²SCAN+rVV10 potentials and edges of a bulk crystal in our DFT code, 2 runs (4 to 28 atoms): 4 s each on 16 vCPUs (AMD EPYC).", "HSE06 band edges of a bulk crystal in our DFT code, 2 runs (4 to 28 atoms): 11 to 13 s each on 16 vCPUs (AMD EPYC, Intel Xeon).", "r²SCAN+rVV10 relaxation of a slab in our DFT code, 3 runs (112 to 252 atoms): 73 to 543 s each on 16 vCPUs (Intel Xeon).", "r²SCAN+rVV10 single point of a slab in our DFT code, 3 runs (112 to 252 atoms): 48 to 330 s each on 16 vCPUs (AMD EPYC, Intel Xeon)."]}